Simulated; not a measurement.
{"series": "Paramagnetic pairs with Y on a site of Al in α-Al₂O₃, at the charge -1", "what_changes": "its partner (a small v is a vacancy)", "about": "These values are gathered from the members' own records, and the series may have further members that aren't given here. A pair of members is compared in the methods that have both. The methods disagree on it if two put it in opposite orders, each by more than any stated margin, and it's otherwise too close to tell if one is within that margin. Signs are counted likewise. A percentage is null where the mean size is within the margin. Agreement between methods doesn't show that they're right.", "quantities": [{"quantity": "the principal hyperfine coupling of ²⁷Al, for the shell and along the axis where it's largest in HSE06, in MHz", "methods_and_checks": ["These are calculated by DFT in VASP, in HSE06, a dielectric-dependent PBE0, r²SCAN and PBEsol, all at HSE06's static structure, with no spin–orbit coupling. Even in the hybrids, a small isotropic part can be off by tens of per cent or more for that reason, as each record's tests on radicals show. Each cell has one k-point. For the same spin density a coupling goes as 1/S. Against measured couplings, HSE06's median error in size was 7% for nuclei other than transition-metal guests' own, which passed our check, and 39% for those, which missed it: d³ and d⁵ ions were too small, and the d⁷ and d⁸ ions of Co, Ni and Cu too large."], "members": [{"member": "C_O, S = 1/2", "HSE06": -45.7, "DD-PBE0": -47.0, "r²SCAN": -48.0, "PBEsol": -41.5}, {"member": "Ga_Al, S = 1/2", "note": "never the lowest charge", "HSE06": 28.0, "DD-PBE0": 26.9, "r²SCAN": 28.6, "PBEsol": 32.4}, {"member": "La_Al, S = 1/2", "HSE06": 53.5, "DD-PBE0": 50.2, "r²SCAN": 54.0, "PBEsol": 69.3}, {"member": "O_i, S = 1/2", "note": "never the lowest charge", "HSE06": -29.9, "DD-PBE0": -32.3, "r²SCAN": -25.6, "PBEsol": -22.6}, {"member": "Y_Al, S = 1/2", "HSE06": 51.7, "DD-PBE0": 48.9, "r²SCAN": 52.9, "PBEsol": 68.3}, {"member": "Zr_Al, S = 1", "note": "a small coupling of Zr is rough; the PAW file's error in its metal's a is large", "HSE06": 15.3, "DD-PBE0": 14.9, "r²SCAN": 15.9, "PBEsol": 17.6}, {"member": "v_O, S = 1/2", "HSE06": 513.0, "DD-PBE0": 516.0, "r²SCAN": 523.0, "PBEsol": 492.0}], "agreement": {"margin": 1.0, "all methods": {"on_each_member's_sign": {"agree": 7, "disagree": 0}, "on_each_pair's_order": {"agree": 20, "disagree": 0, "too_close_to_tell": 1}}, "DD-PBE0 against HSE06": {"on_each_member's_sign": {"agree": 7, "disagree": 0}, "on_each_pair's_order": {"agree": 21, "disagree": 0}, "mean_difference": -1.19, "mean_absolute_difference_as_percent_of_the_mean_size": 1.9, "mean_absolute_difference_in_changes_between_members_as_percent_of_their_mean_size": 1.3}, "r²SCAN against HSE06": {"on_each_member's_sign": {"agree": 7, "disagree": 0}, "on_each_pair's_order": {"agree": 21, "disagree": 0}, "mean_difference": 2.13, "mean_absolute_difference_as_percent_of_the_mean_size": 2.6, "mean_absolute_difference_in_changes_between_members_as_percent_of_their_mean_size": 2.4}, "PBEsol against HSE06": {"on_each_member's_sign": {"agree": 7, "disagree": 0}, "on_each_pair's_order": {"agree": 20, "disagree": 0, "too_close_to_tell": 1}, "mean_difference": 4.23, "mean_absolute_difference_as_percent_of_the_mean_size": 9.7, "mean_absolute_difference_in_changes_between_members_as_percent_of_their_mean_size": 7.6}}}, {"quantity": "the principal hyperfine coupling of ¹⁷O, for the shell and along the axis where it's largest in HSE06, in MHz", "methods_and_checks": ["These are calculated by DFT in VASP, in HSE06, a dielectric-dependent PBE0, r²SCAN and PBEsol, all at HSE06's static structure, with no spin–orbit coupling. Even in the hybrids, a small isotropic part can be off by tens of per cent or more for that reason, as each record's tests on radicals show. Each cell has one k-point. For the same spin density a coupling goes as 1/S. Against measured couplings, HSE06's median error in size was 7% for nuclei other than transition-metal guests' own, which passed our check, and 39% for those, which missed it: d³ and d⁵ ions were too small, and the d⁷ and d⁸ ions of Co, Ni and Cu too large."], "members": [{"member": "C_O, S = 1/2", "HSE06": -32.5, "DD-PBE0": -32.7, "r²SCAN": -35.6, "PBEsol": -32.9}, {"member": "Ga_Al, S = 1/2", "note": "never the lowest charge", "HSE06": -210.0, "DD-PBE0": -216.0, "r²SCAN": -212.0, "PBEsol": -191.0}, {"member": "La_Al, S = 1/2", "HSE06": -74.7, "DD-PBE0": -76.4, "r²SCAN": -74.9, "PBEsol": -70.3}, {"member": "O_i, S = 1/2", "note": "never the lowest charge", "HSE06": -256.0, "DD-PBE0": -264.0, "r²SCAN": -273.0, "PBEsol": -226.0}, {"member": "Y_Al, S = 1/2", "HSE06": -82.1, "DD-PBE0": -83.7, "r²SCAN": -86.4, "PBEsol": -80.1}, {"member": "Zr_Al, S = 1", "note": "a small coupling of Zr is rough; the PAW file's error in its metal's a is large", "HSE06": -7.54, "DD-PBE0": -7.71, "r²SCAN": -9.23, "PBEsol": -7.13}, {"member": "v_O, S = 1/2", "HSE06": -66.4, "DD-PBE0": -67.6, "r²SCAN": -68.0, "PBEsol": -64.2}], "agreement": {"margin": 1.0, "all methods": {"on_each_member's_sign": {"agree": 7, "disagree": 0}, "on_each_pair's_order": {"agree": 21, "disagree": 0}}, "DD-PBE0 against HSE06": {"on_each_member's_sign": {"agree": 7, "disagree": 0}, "on_each_pair's_order": {"agree": 21, "disagree": 0}, "mean_difference": -2.7, "mean_absolute_difference_as_percent_of_the_mean_size": 2.6, "mean_absolute_difference_in_changes_between_members_as_percent_of_their_mean_size": 3.2}, "r²SCAN against HSE06": {"on_each_member's_sign": {"agree": 7, "disagree": 0}, "on_each_pair's_order": {"agree": 21, "disagree": 0}, "mean_difference": -4.27, "mean_absolute_difference_as_percent_of_the_mean_size": 4.1, "mean_absolute_difference_in_changes_between_members_as_percent_of_their_mean_size": 5.1}, "PBEsol against HSE06": {"on_each_member's_sign": {"agree": 7, "disagree": 0}, "on_each_pair's_order": {"agree": 21, "disagree": 0}, "mean_difference": 8.23, "mean_absolute_difference_as_percent_of_the_mean_size": 8.0, "mean_absolute_difference_in_changes_between_members_as_percent_of_their_mean_size": 11.7}}}]}